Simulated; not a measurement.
{"title": "Diffusion of Cl through IrSi, as an interstitial", "series": ["Cl in silicides, between the sites", "Light impurities in IrSi, between the sites"], "method": "Plane-wave PAW DFT in VASP 6.6.1, in a neutral periodic cell of the ideal crystal, of fixed size, with no spin–orbit coupling. The supercells have no spin, though PBEsol tested the guest's main structures for a moment. The learned potentials PET-OMat-S 1.0 and PET-MAD-S 1.6 proposed structures and shaped the optimiser's steps, and give none of the values. r²SCAN relaxed them with quicker settings: a coarse 2×2×2 k-mesh, a smearing of 0.2 eV, a cutoff of 400 eV, and softer PAW datasets, some with fewer semicore shells. Those also gave the guest's force constants, by central differences with the host held still. Its final energies are single points at 500 eV, with the recommended or harder datasets, on a 5×5×5 mesh in the coarse mesh's density (Harris's energy), extrapolated from a smearing of 0.1 eV to none. For those each structure was given any symmetry that it had within 0.1 Å, and stretched to those datasets' lattice, which was relaxed at 800 eV. r²SCAN+rVV10, PBEsol and RPBE gave single points at those structures on the coarse mesh, stretched to each one's own lattice (for r²SCAN+rVV10 only to first order, by the pressure), and take r²SCAN's correction for the mesh and its force constants. Each relaxed its own gases and elements.", "search": "Between them the potentials found 40 forms and tried 215 paths. r²SCAN's runs on those that could matter numbered 79 for single points, 6 for relaxations and 12 for searches for saddles. Each new saddle that converged was followed down to its ends. Twenty random cases were searched again, harder and from another seed but with the same potentials. They gave no path that was over 0.02 eV (1%) lower. The guest may push out a host atom that stays near, but the crystal has no other defect. In a real film, grain boundaries are often much faster than the lattice.", "definitions": "A migration barrier is the highest saddle of the lowest path found on which the guest can travel without end in those directions, over its lowest form. Directions are on the conventional cell's three axes. The diffusivity is a lone interstitial's, from harmonic transition-state theory for each hop found, summed over the crystal's network of them. It counts only the guest's own vibrations, and leaves out the host's, tunnelling, recrossing, expansion, melting and changes of phase. The theory fails where a barrier is under a few kT, and an error of 0.1 eV is 0.75 decades at 400 °C. The activation energy and D₀ are those of the tangent to ln D against 1/kT. The permeability is the interstitials' steady flux times a film's thickness, with 1 bar of each named gas on one side and no guest on the other. It assumes a dilute solution, surfaces in equilibrium with the gases, and that no compound of the guest forms, so under a reactive gas it's only a coefficient, to be scaled down to the guest's real activity. A relaxation volume is the defect's swelling of the crystal at a fixed shape: the rise in the cell's pressure times its volume, over the bulk modulus for an even scaling of the perfect crystal. A free crystal's can differ much where the crystal is anisotropic or its atoms shift under pressure, and a small one even in sign. The strain energy is roughly what the even swelling would release, and hasn't been taken off.", "known_errors": "We found no sound measurement for this sort of guest and host, so these values are unchecked. In tests, a still finer mesh moved barriers by up to 0.04 eV (3%) in eight cases, harder datasets at 600 eV by up to 0.01 eV (1%) in six, and a self-consistent density by as much in five. The fine mesh's own correction can be 0.2 eV (about 10%), so the path that the coarse one chose may not be quite the lowest. The cell's size wasn't tested. Relaxation volumes come from the coarse mesh, and were up to 12% off for five interstitials, and probably about 20% for copper's vacancy, though one doubtful test gave 50%. A hop that seemed to lie well under the highest had only one single point, which can miss its top.", "doubts": ["Some of these results are doubtful; see the notes after them."], "host": {"name": "IrSi", "structure": "MnP type", "space_group": "Pnma (62)", "r²SCAN lattice constants, Å": [5.548, 3.262, 6.273], "r²SCAN bulk modulus, under a uniform stretch with no relaxation, GPa": 263, "supercell": "96 sites, about 12 Å or more from their images", "formation energy, eV per atom": {"r²SCAN": -0.74, "r²SCAN+rVV10": -0.74, "PBEsol": -0.74, "RPBE": -0.68}, "r²SCAN mean Bader charges, e": {"Ir": -1.24, "Si": 1.24}}, "traps": "In r²SCAN, the Ir vacancy binds this guest by 3.34 eV. In r²SCAN, the Si vacancy binds this guest by 4.54 eV. With vacancies in equilibrium, r²SCAN has at most about 10^-11 of the guests as interstitials at 400 °C. So a measured diffusivity would be that much lower, unless the guest moves faster with vacancies, which wasn't calculated. Such traps lower the effective diffusivity, but not the steady permeation by interstitials.", "values": {"migration barrier along [0 1 0], eV": {"static": {"r²SCAN": 1.13, "r²SCAN+rVV10": 1.09, "PBEsol": 0.91, "RPBE": 0.94}, "with zero-point energies": {"r²SCAN": 1.1, "r²SCAN+rVV10": 1.06, "PBEsol": 0.89, "RPBE": 0.91}}, "migration barrier in all three dimensions, eV": {"static": {"r²SCAN": 1.3, "r²SCAN+rVV10": 1.3, "PBEsol": 1.35, "RPBE": 1.17}, "with zero-point energies": {"r²SCAN": 1.28, "r²SCAN+rVV10": 1.28, "PBEsol": 1.34, "RPBE": 1.16}}, "agreement": "r²SCAN, r²SCAN+rVV10, PBEsol and RPBE put the lowest static barrier from 0.91 to 1.13 eV, a spread of 19% of r²SCAN's value.", "diffusivity in the fastest direction": {"direction, in r²SCAN at 400 °C": "along [0 1 0]", "log₁₀ D, with D in m²/s": {"100 °C": {"r²SCAN": -21.5, "r²SCAN+rVV10": -21.0, "PBEsol": -19.2, "RPBE": -19.4}, "400 °C": {"r²SCAN": -14.9, "r²SCAN+rVV10": -14.8, "PBEsol": -13.7, "RPBE": -13.9}, "800 °C": {"r²SCAN": -11.9, "r²SCAN+rVV10": -11.9, "PBEsol": -11.2, "RPBE": -11.3}}, "activation energy at 400 °C, eV": {"r²SCAN": 1.08, "r²SCAN+rVV10": 1.04, "PBEsol": 0.9, "RPBE": 0.92}, "log₁₀ D₀ at 400 °C, with D₀ in m²/s": {"r²SCAN": -6.8, "r²SCAN+rVV10": -7.0, "PBEsol": -7.0, "RPBE": -7.1}}, "diffusivity in the slowest direction": {"direction, in r²SCAN at 400 °C": "along [1 0 0]", "log₁₀ D, with D in m²/s": {"100 °C": {"r²SCAN": -23.6, "r²SCAN+rVV10": -23.8, "PBEsol": -24.8, "RPBE": -22.5}, "400 °C": {"r²SCAN": -15.9, "r²SCAN+rVV10": -16.1, "PBEsol": -16.7, "RPBE": -15.4}, "800 °C": {"r²SCAN": -12.4, "r²SCAN+rVV10": -12.6, "PBEsol": -12.9, "RPBE": -12.2}}, "activation energy at 400 °C, eV": {"r²SCAN": 1.29, "r²SCAN+rVV10": 1.3, "PBEsol": 1.39, "RPBE": 1.17}, "log₁₀ D₀ at 400 °C, with D₀ in m²/s": {"r²SCAN": -6.2, "r²SCAN+rVV10": -6.3, "PBEsol": -6.3, "RPBE": -6.7}}, "log₁₀ of the permeability in the fastest direction, in atoms m⁻¹ s⁻¹": {"under Cl₂": {"100 °C": {"r²SCAN": -62.8, "r²SCAN+rVV10": -61.4, "PBEsol": -57.4, "RPBE": -62.3}, "400 °C": {"r²SCAN": -27.1, "r²SCAN+rVV10": -26.4, "PBEsol": -24.2, "RPBE": -26.9}, "800 °C": {"r²SCAN": -10.6, "r²SCAN+rVV10": -10.1, "PBEsol": -8.7, "RPBE": -10.4}}, "under HCl and H₂": {"100 °C": {"r²SCAN": -76.1, "r²SCAN+rVV10": -74.6, "PBEsol": -70.2, "RPBE": -74.8}, "400 °C": {"r²SCAN": -34.7, "r²SCAN+rVV10": -33.9, "PBEsol": -31.5, "RPBE": -34.0}, "800 °C": {"r²SCAN": -15.4, "r²SCAN+rVV10": -14.9, "PBEsol": -13.4, "RPBE": -15.0}}}}, "the lowest form, in r²SCAN": {"form": "The guest lies 1.25 Å from the nearest site, which is one of Si. Site with no atom of its own within 0.7 Å: Si (1.2 Å from the guest). An atom of Si (2.1 Å from the guest) lies off the sites, or shares one.", "guest's nearest atoms' distances, Å": {"Si": [2.11], "Ir": [2.26, 2.26, 2.27]}, "guest's Bader charge, e": -0.64, "guest's Bader volume, Å³": 14.2, "quanta of the guest's vibrations, meV": [43, 47, 47], "relaxation volume, Å³": 22.5, "strain energy of the fixed cell, eV": 0.3, "atoms around the guest (x y z from it, Å)": "Si 2.10 0.00 0.17; Ir -0.53 2.02 0.89; Ir -0.53 -2.02 0.89; Ir -0.50 0.00 -2.21; Si -1.59 0.00 2.30; Si -2.36 1.74 -0.89; Si -2.36 -1.74 -0.89; Ir 2.32 0.00 -2.24; Ir 2.29 1.90 1.42; Ir 2.29 -1.90 1.42"}, "the highest saddle for travel along [0 1 0], in r²SCAN": {"on a hop in which": "the guest moves 0.93 Å and an atom of Si moves 0.76 Å", "form": "The guest lies 1.27 Å from the nearest site, which is one of Si. Sites with no atom of their own within 0.7 Å: Si (1.3 Å from the guest), Si (1.5 Å from the guest). An atom of Si (2.1 Å from the guest) lies off the sites, or shares one. An atom of Si (2.2 Å from the guest) lies off the sites, or shares one.", "guest's nearest atoms' distances, Å": {"Si": [2.11, 2.21, 2.58], "Ir": [2.31, 2.48]}, "guest's Bader charge, e": -0.88, "guest's Bader volume, Å³": 14.6, "quanta of the guest's vibrations across the path, meV": [31, 37], "relaxation volume, Å³": 20.6, "strain energy of the fixed cell, eV": 0.26, "atoms around the guest (x y z from it, Å)": "Si 1.93 -0.64 0.56; Si -1.42 1.15 -1.25; Ir 0.10 1.40 1.83; Ir 0.12 -0.83 -2.33; Si -0.91 -2.34 -0.62; Ir 0.18 -2.41 1.67; Si 1.11 2.76 0.09; Si -1.60 -0.52 2.49; Ir -2.66 1.17 1.00; Ir -2.63 -0.80 -1.63; Ir 2.88 1.34 1.10; Ir 2.92 -0.66 -1.61"}, "the highest saddle for travel in all three dimensions, in r²SCAN": {"on a hop in which": "the guest moves 1.77 Å and an atom of Si moves 1.25 Å", "form": "The guest lies 1.54 Å from the nearest site, which is one of Si. Site with no atom of its own within 0.7 Å: Si (1.5 Å from the guest). An atom of Si (2.1 Å from the guest) lies off the sites, or shares one.", "guest's nearest atoms' distances, Å": {"Si": [2.06, 2.62], "Ir": [2.23, 2.23]}, "guest's Bader charge, e": -0.77, "guest's Bader volume, Å³": 14.1, "quanta of the guest's vibrations across the path, meV": [36, 60], "relaxation volume, Å³": 23.8, "strain energy of the fixed cell, eV": 0.34, "atoms around the guest (x y z from it, Å)": "Si -1.55 0.00 1.36; Ir 0.32 2.20 -0.16; Ir 0.32 -2.20 -0.16; Si 2.40 0.00 -1.06; Ir 0.40 0.00 -2.66; Si -1.52 1.82 -1.80; Si -1.52 -1.82 -1.80; Si 1.27 1.68 2.12; Si 1.27 -1.68 2.12; Ir -2.50 1.96 0.52; Ir -2.50 -1.96 0.52; Ir 0.27 0.00 3.48; Si -3.40 0.00 -0.81"}, "path": {"about": "These hops can be repeated without end, with any steps between forms that differ by under 0.35 Å, which are taken to have no barrier and aren't listed. Energies here are r²SCAN's with the quicker settings, which can be 0.1 eV or more off, over form A, which is the lowest. A form with no energy wasn't fully relaxed in DFT, and its shape may be a learned potential's.", "forms": {"A": {"energy, eV": 0.0, "form": "The guest lies 1.25 Å from the nearest site, which is one of Si. Site with no atom of its own within 0.7 Å: Si (1.2 Å from the guest). An atom of Si (2.1 Å from the guest) lies off the sites, or shares one.", "guest's nearest atoms' distances, Å": {"Si": [2.11], "Ir": [2.26, 2.26, 2.27]}}, "B": {"energy, eV": 0.13, "form": "The guest lies 0.74 Å from the nearest site, which is one of Si. Site with no atom of its own within 0.7 Å: Si (0.7 Å from the guest). An atom of Si (2.2 Å from the guest) lies off the sites, or shares one.", "guest's nearest atoms' distances, Å": {"Si": [2.21, 2.67], "Ir": [2.24, 2.3, 2.7]}}, "C": {"energy, eV": 0.13, "form": "The guest lies 0.76 Å from the nearest site, which is one of Si. Site with no atom of its own within 0.7 Å: Si (0.8 Å from the guest). An atom of Si (2.2 Å from the guest) lies off the sites, or shares one.", "guest's nearest atoms' distances, Å": {"Si": [2.21, 2.68], "Ir": [2.27, 2.29, 2.75]}}, "D": {"energy, eV": 1.09, "form": "The guest lies 1.37 Å from the nearest site, which is one of Si. Sites with no atom of their own within 0.7 Å: Si (1.4 Å from the guest), Si (1.4 Å from the guest). An atom of Si (2.1 Å from the guest) lies off the sites, or shares one. An atom of Si (2.2 Å from the guest) lies off the sites, or shares one.", "guest's nearest atoms' distances, Å": {"Si": [2.14, 2.15, 2.63], "Ir": [2.31, 2.48]}}, "E": {"energy, eV": 0.38, "form": "The guest lies 0.88 Å from the nearest site, which is one of Si. Site with no atom of its own within 0.7 Å: Si (0.9 Å from the guest). An atom of Si (2.1 Å from the guest) lies off the sites, or shares one.", "guest's nearest atoms' distances, Å": {"Si": [2.12, 2.62, 2.71], "Ir": [2.26, 2.31]}}}, "hops": [{"from": "A", "to": "B", "in which": "an atom of Si moves 1.58 Å and the guest moves 1.3 Å", "top, eV": 0.92}, {"from": "C", "to": "D", "in which": "the guest moves 1.0 Å and an atom of Si moves 0.98 Å", "top, eV": 1.09}, {"from": "D", "to": "E", "in which": "the guest moves 0.93 Å and an atom of Si moves 0.76 Å", "top, eV": 1.11}, {"from": "E", "to": "D", "in which": "the guest moves 0.93 Å and an atom of Si moves 0.76 Å", "top, eV": 1.11}, {"from": "D", "to": "C", "in which": "the guest moves 1.0 Å and an atom of Si moves 0.98 Å", "top, eV": 1.09}, {"from": "B", "to": "A", "in which": "an atom of Si moves 1.58 Å and the guest moves 1.3 Å", "top, eV": 0.92}]}, "notes_on_the_results": {"doubts": ["The fixed cell holds 0.30 eV of strain with the lowest interstitial, and in a larger one its energy would probably be lower by half of that or more.", "The fixed cell holds 0.26 eV of strain with the highest saddle, and in a larger one its energy would probably be lower by half of that or more.", "The fixed cell holds 0.34 eV of strain with the highest saddle of a further direction, and in a larger one its energy would probably be lower by half of that or more."]}, "run_times": ["a perfect crystal, relaxed in r²SCAN in VASP, 4 runs (1 to 8 atoms): 74 to 867 s each on 32 vCPUs (AMD EPYC, Intel Xeon).", "a perfect crystal, relaxed in PBEsol in VASP, 3 runs (1 to 8 atoms): 35 to 683 s each on 32 vCPUs (AMD EPYC).", "a perfect crystal, relaxed in RPBE in VASP, 3 runs (1 to 8 atoms): 33 to 605 s each on 32 vCPUs (AMD EPYC, Intel Xeon).", "a perfect crystal, relaxed in r²SCAN+rVV10 in VASP, 3 runs (1 to 8 atoms): 77 to 1,125 s each on 32 vCPUs (AMD EPYC).", "a reference gas, relaxed in r²SCAN in VASP, with its vibrations, 3 runs (2 atoms): 197 to 272 s each on 16 vCPUs (AMD EPYC).", "a reference gas, relaxed in PBEsol in VASP, with its vibrations, 3 runs (2 atoms): 118 to 195 s each on 16 vCPUs (AMD EPYC).", "a reference gas, relaxed in RPBE in VASP, with its vibrations, 3 runs (2 atoms): 90 to 118 s each on 16 vCPUs (AMD EPYC).", "a reference gas, relaxed in r²SCAN+rVV10 in VASP, with its vibrations, 3 runs (2 atoms): 550 to 918 s each on 16 vCPUs (AMD EPYC).", "single points in r²SCAN and r²SCAN+rVV10 in VASP, with Bader charges by critic2, and r²SCAN's levels on the fine mesh, 9 runs (96 to 97 atoms): 1,524 to 7,058 s each on 32 vCPUs (AMD EPYC, Intel Xeon).", "a PBEsol single point in VASP, on the coarse mesh, 9 runs (96 to 97 atoms): 357 to 444 s each on 16 vCPUs (AMD EPYC, Intel Xeon).", "a RPBE single point in VASP, on the coarse mesh, 9 runs (96 to 97 atoms): 388 to 744 s each on 16 vCPUs (AMD EPYC).", "a search for forms and paths with the learned potential PET-OMat-S 1.0, which only proposes structures (97 atoms): 1,197 s on 8 vCPUs (AMD EPYC).", "a search for forms and paths with the learned potential PET-MAD-S 1.6, which only proposes structures (97 atoms): 3,229 s on 8 vCPUs (AMD EPYC).", "the choice of the next runs, with any further paths from the learned potential PET-OMat-S 1.0, 12 runs: 1 to 191 s each on 4 vCPUs (AMD EPYC, Intel Xeon).", "a r²SCAN single point in VASP, to screen a proposed structure, 79 runs (97 atoms): 306 to 938 s each on 16 vCPUs (AMD EPYC, Intel Xeon).", "a r²SCAN relaxation in VASP, with the guest's force constants, 6 runs (97 atoms): 1,364 to 3,626 s each on 32 vCPUs (AMD EPYC, Intel Xeon).", "a r²SCAN search for a saddle in VASP, with the guest's force constants and a descent to its ends, 11 runs (97 atoms): 1,548 to 7,862 s each on 32 vCPUs (AMD EPYC, Intel Xeon).", "a r²SCAN search for a saddle in VASP, from an elastic band, with the guest's force constants and a descent to its ends (97 atoms): 10,127 s on 32 vCPUs (AMD EPYC).", "PBEsol single points in VASP, with and without spin, 2 runs (97 atoms): 1,003 to 1,278 s each on 16 vCPUs (AMD EPYC)."]}